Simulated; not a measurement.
{"reaction": "Nb(CH3O)5 + AlCl3 → Nb(CH3O)4Cl + Al(CH3O)Cl2", "what": "Exchange of ligands in the gas: CH3O on Nb changes places with Cl on the Al of AlCl3.", "about": "One reaction of two uncharged molecules in the gas. The first is a precursor for atomic layer or chemical vapour deposition, a fragment of one or the product of its earlier exchanges, and the other a co-reactant, etchant, by-product or radical that it may meet. Such reactions run where doses overlap, and are only analogues of those on a surface. The reaction was listed by rule, so the same pair may react faster in another way, and its molecules may never have been made. Each is taken as a monomer, though some, such as BH3 and many of Al's, dimerise. Formulas show which atoms are joined, and no multiple bonds.", "method": {"program": "PySCF 2.15.1, in Gaussian basis sets with density fitting. Elements beyond Kr have scalar-relativistic core potentials, and lighter ones no relativity.", "search": "The learned potential OrbMol-v2 searched each molecule's shapes, conformers and spins. It sought the path from random guesses with the bonds half made, and by drawing the free molecules together, and followed each saddle down on both sides. Isomers of one complex are taken to interconvert freely.", "structures": "The lowest few forms of each molecule and the lowest path's saddles were relaxed in ωB97X-D3(BJ), in def2-TZVP with def2-SVP on C and H. So were that path's intermediates, and the reactants' complex and the deepest one where the potential binds them by over 34 kJ/mol, in one whole spin. That functional also gave the harmonic vibrations (by finite differences), the dipoles, the Mayer bond orders and the Hirshfeld charges, whose free atoms are spherical, spin-restricted Hartree–Fock ones.", "energies": "Single points on those structures in def2-TZVPD, with no counterpoise correction. ωB97M-V is the main method, and each molecule has the spin that is lowest in it. Open shells are unrestricted, and so is a singlet saddle, pair's complex or molecule with a partly filled d shell, where ωB97X-D3(BJ) finds that lower. Those states were tested for stability only in that functional, from which the others start. The d⁰ molecules of Cr, Ru and Os were tested too, unless a doubt says otherwise, but are taken as open shells only where all four functionals prefer that by 8 kJ/mol or more, since exact exchange favours it. Other singlet molecules are restricted and untested. r²SCAN has no exact exchange, and usually puts barriers too low. Spin–orbit coupling is left out, but for the levels of free O, OH and halogen atoms, which are from separate first-order PBE0 runs in our DFT code.", "thermal_terms": "Ideal gases at 1 bar, of rigid rotors with unscaled harmonic vibrations, each in one conformer. The entropy of modes under about 100 cm⁻¹ is damped by Grimme's formula. All the methods share these terms.", "rates": "Transition-state theory from the free reactants over each saddle, with Eckart's tunnelling. That is in series with their meeting, as hard spheres 5 Å across, and with the products' parting, by detailed balance with such a meeting (or for a single product, with its falling apart at kT/h). They're forward rates, in the limit of high pressure, with any complex in a steady state. An error of 10 kJ/mol changes one eightfold at 300 °C. The shared entropies' error can be tenfold too, and isn't in the spread."}, "known_errors": ["Against measurements on small molecules, ωB97M-V missed three of our five marks. Its reaction enthalpies are off by 7 kJ/mol on average (8%) in 27 cases with no transition metal, which passed, and by 20 (24%) in 14 with one, which missed. Its 16 rates of abstraction are off threefold on average, which passed. Its 12 other rates are off twentyfold, and their changes between like cases by 106%, which missed. The worst are its only two of transition metals: Ti(NMe2)4 with NH3 is ten million times too slow, for no known reason, and Fe(CO)4 with H2, which changes spin, 20,000 times too fast. Its 20 activation energies are off by 7 kJ/mol (42%), which missed. In that order CCSD(T), which lacks that Ti case, is off by 6%, 16%, elevenfold, eightfold and 21%. Four more cases have no calculated rate. Nearly all the rates are of silanes and germanes, and none is of Mo, W, Ru, Rh or Ir, nor of an exchange between centres, a silylation, an addition to an oxo or a transfer of O.", "In 47 random cases with a rate, most of them small, a separate search from other random starts gave one over ten times higher in 1 (2%), by 300,000 times, and over ten times lower in 2.", "DFT refines only the potential's lowest saddle for a stage, unless that fails. "], "molecules": {"Nb(CH3O)5": {"spin": "singlet", "reacting_bonds": ["Nb–O 1.90 Å, order 0.96"], "charges_e": ["Nb +1.00"], "dipole_D": 1.19, "symmetry_number": 1}, "AlCl3": {"spin": "singlet", "reacting_bonds": ["Al–Cl 2.07 Å, order 1.27"], "charges_e": ["Al +0.54"], "dipole_D": 0.0, "symmetry_number": 6}, "Nb(CH3O)4Cl": {"spin": "singlet", "reacting_bonds": ["Nb–Cl 2.39 Å, order 0.84"], "charges_e": ["Nb +0.94"], "dipole_D": 2.16, "symmetry_number": 2}, "Al(CH3O)Cl2": {"spin": "singlet", "reacting_bonds": ["Al–O 1.67 Å, order 1.25"], "charges_e": ["Al +0.60"], "dipole_D": 1.83, "symmetry_number": 1}}, "reaction_enthalpy_at_298_K_kJ_mol": {"ωB97M-V": -19.3, "PW6B95-D3(BJ)": -23.5, "PBE0-D3(BJ)": -21.6, "r²SCAN-D4": -20.6, "range": "4.2 kJ/mol, 20% of their mean size", "signs": "agree"}, "of_which_zero_point_kJ_mol": 2.5, "reaction_entropy_at_298_K_J_mol_K": 9.5, "ωB97M-V_reaction_free_energy_at_1_bar_kJ_mol": {"100 °C": -22.7, "200 °C": -23.4, "300 °C": -24.0, "400 °C": -24.6}, "paths": [{"whole_spin": "singlet", "tries": 100, "path": "The lowest found. A lower one may exist.", "stages": [{"no_barrier": "On the potential the free reactants can fall together into an intermediate with both the old and the new bonds with no barrier. ωB97X-D3(BJ) single points at 21 places on that approach, from +4 to -245 kJ/mol over those molecules in their lowest spins, show none over 4 kJ/mol, though one between two of them wouldn't show, and that functional and basis tend to bind more than ωB97M-V does."}, {"no_barrier": "On the potential the free products can fall together into an intermediate with both the old and the new bonds with no barrier. ωB97X-D3(BJ) single points at 23 places on that approach, from +4 to -221 kJ/mol over those molecules in their lowest spins, show none over 4 kJ/mol, though one between two of them wouldn't show, and that functional and basis tend to bind more than ωB97M-V does."}], "lowest_complexes_found": [{"what": "the products' complex", "enthalpy_over_the_free_reactants_at_298_K_kJ_mol": {"ωB97M-V": -251.9, "PW6B95-D3(BJ)": -251.5, "PBE0-D3(BJ)": -243.2, "r²SCAN-D4": -242.9, "range": "9.0 kJ/mol, 4% of their mean size", "signs": "agree"}, "entropy_at_298_K_J_mol_K": -209.8, "parting": ["Nb–O 2.16 Å, order 0.38", "Al–Cl 3.52 Å, order 0.00"], "forming": ["Nb–Cl 2.42 Å, order 1.00", "Al–O 1.79 Å, order 0.74"], "other_bonds_between_the_two": ["O–Al 1.79 Å, order 0.74"], "charge_on_the_first_reactants_atoms_e": 0.32}, {"what": "an intermediate with both the old and the new bonds", "enthalpy_over_the_free_reactants_at_298_K_kJ_mol": {"ωB97M-V": -211.9, "PW6B95-D3(BJ)": -213.7, "PBE0-D3(BJ)": -207.1, "r²SCAN-D4": -206.4, "range": "7.3 kJ/mol, 3% of their mean size", "signs": "agree"}, "entropy_at_298_K_J_mol_K": -195.1, "parting": ["Nb–O 2.19 Å, order 0.34", "Al–Cl 2.19 Å, order 0.81"], "forming": ["Nb–Cl 2.73 Å, order 0.44", "Al–O 1.78 Å, order 0.76"], "charge_on_the_first_reactants_atoms_e": 0.21}, {"what": "the reactants' complex", "enthalpy_over_the_free_reactants_at_298_K_kJ_mol": {"ωB97M-V": -184.8, "PW6B95-D3(BJ)": -184.7, "PBE0-D3(BJ)": -177.1, "r²SCAN-D4": -173.5, "range": "11.3 kJ/mol, 6% of their mean size", "signs": "agree"}, "entropy_at_298_K_J_mol_K": -184.9, "parting": ["Nb–O 2.16 Å, order 0.37", "Al–Cl 2.13 Å, order 1.05"], "forming": ["Nb–Cl 4.04 Å, order 0.03", "Al–O 1.82 Å, order 0.66"], "charge_on_the_first_reactants_atoms_e": 0.38}]}], "rates": {"no_saddle": "The methods enter only by the reaction's free energy, so their agreement says nothing of the rate's error.", "°C": [100, 200, 300, 400], "log10_rate_constant_cm3_per_molecule_and_s": {"hard spheres": [-9.6, -9.6, -9.5, -9.5]}, "ωB97M-V_log10_chance_per_collision": [0.0, 0.0, 0.0, 0.0], "ωB97M-V_limited_at_300_°C_by": "the reactants' meeting, so this is only a ceiling, and the need to line up can make the real rate far lower"}, "doubts": ["Some of these results are doubtful; see the notes after them."], "notes_on_the_results": {"doubts": ["At 100 °C and 1 bar a complex's free energy in ωB97M-V is 151 kJ/mol under both the free reactants' and the products'. So once collisions have cooled it the pair can be held there, and the products may come far more slowly than this rate, which counts only free reactants."]}, "run_times": ["search over shapes, conformers and spins, with the learned potential OrbMol-v2 (26 atoms): 207 s on 16 vCPUs (AMD EPYC).", "ωB97X-D3(BJ) relaxations and vibrations, and single points in four functionals, in PySCF, 2 runs (22 to 26 atoms): 2,175 to 2,315 s each on 16 vCPUs (AMD EPYC).", "search over shapes, conformers and spins, with the learned potential OrbMol-v2, 3 runs (4 to 22 atoms): 13 to 122 s each on 4 vCPUs (AMD EPYC).", "ωB97X-D3(BJ) relaxations and vibrations, and single points in four functionals, in PySCF (4 atoms): 68 s on 4 vCPUs (AMD EPYC).", "ωB97X-D3(BJ) relaxations and vibrations, and single points in four functionals, in PySCF (8 atoms): 196 s on 8 vCPUs (AMD EPYC).", "search for a reaction's path, with the learned potential OrbMol-v2 (30 atoms): 1,498 s on 16 vCPUs (AMD EPYC).", "ωB97X-D3(BJ) single points along a path, in PySCF, 2 runs (30 atoms): 1,797 to 2,357 s each on 32 vCPUs (AMD EPYC).", "ωB97X-D3(BJ) relaxation of a complex, its vibrations, and single points in four functionals, in PySCF, 3 runs (30 atoms): 4,361 to 8,866 s each on 32 vCPUs (AMD EPYC, Intel Xeon)."]}